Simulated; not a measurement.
{"formula": "TlSeO4", "space_group": "R-3", "property": "band gap", "method": {"name": "HSE06, without phonons or spin–orbit coupling, but for the values that name the coupling", "program": "dft", "known_error": "In our tests on 150 semiconductors to which it gave 1 to 4 eV, HSE06 missed the measured gap by 0.3 eV on average, and was up to about 1 eV too narrow in ionic ones."}, "notes": ["HSE06's band edges were sought on its k-mesh, at points where the ground state's bands lie at or near their edges, and where its own levels pointed to a narrower gap. So a place that symmetry doesn't fix is usually taken from those bands, and is only rough.", "The change that spin–orbit coupling makes to the gap is from HSE06 made self-consistent with it.", "Coordinates of k are in the reciprocal axes of the conventional cell."], "values": {"band_gap_eV": 3.14, "gap_type": "indirect", "valence_top_at": "near k = (0.29, 0.29, 0)", "conduction_bottom_at": "zone-boundary point k = (0, 0, 1.5)", "least_direct_gap_eV": 3.96, "least_direct_gap_at": "zone-boundary point k = (0, 0, 1.5)", "band_gap_with_spin_orbit_eV": 3.14, "least_direct_gap_with_spin_orbit_eV": 3.97}, "structure": {"cell": {"a": 5.137, "c": 25.231}, "sites": [["Tl", "3a", 0, 0, 0], ["Tl", "3b", 0, 0, 0.5], ["Se", "6c", 0, 0, 0.2421], ["O", "6c", 0, 0, 0.3063], ["O", "18f", 0.0028, 0.3065, 0.7798]], "relaxed_in": "r²SCAN", "starting_structure": "a guess, made by putting other elements into another crystal's structure, and relaxing or resizing it with learned potentials"}, "ground_state": {"method": "r²SCAN", "program": "dft", "energy_above_hull_meV_per_atom": 0, "band_gap_eV": 2.35, "band_gap_with_spin_orbit_eV": 2.35, "magnetic_order": "none"}, "run_times": {"this_property": ["HSE06 single point with band energies, 2 runs (12 atoms): 17 s (25 k-points, bands at 3 k-points) and 22 s (49 k-points, bands at 4 k-points) on 16 vCPUs (AMD EPYC).", "HSE06+SOC single point with band energies (12 atoms, 25 k-points, bands at 3 k-points): 79 s on 16 vCPUs (AMD EPYC).", "Together these used 31 vCPU-minutes."]}}